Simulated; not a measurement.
{"property": "wetting of a surface by a metal: the energies of its first pseudomorphic layers", "metal": "Pd", "substrate": "Pt(110)", "series": ["Whole layers on Pt(110), by the metal", "Whole layers of Pd, by the substrate"], "slab": "The slab was cut from the bulk crystal, and its lowest 3 atoms are held. Its cell has 11 atoms.", "method": "Plane-wave PAW DFT, with a dipole correction, a 17×12 k-mesh shifted off Γ and 0.15 eV of Gaussian smearing, from which the energies are extrapolated to none. r²SCAN+rVV10 (cutoff 570 eV) chose the structures. PBEsol (420 eV), rev-vdW-DF2 (420 eV) and RPBE (420 eV) relaxed those again wherever they give a value, with no wider search. Each of these has its own lattice constant. In the DFT code each final energy had a search for lower electronic states with collinear spins, which doesn't try every magnetic order. There is no spin–orbit, zero-point or thermal term, and no vibrations were calculated. The free atom is in each method's lowest state, which needn't be the real atom's.", "search": "Each layer has one atom in the face's smallest cell. It was relaxed from each deep hollow of the best stack so far. The stacks of two and three were also built whole on the clean slab, with each layer in either of its two deepest places, and relaxed. Each method then relaxed the best again from a shifted start with no symmetry, while the other places may be saddles. The buried layer began as the first, with its atom and the substrate's top one swapped. The face's smallest cell allows nothing with a longer period, such as a slightly denser or looser layer, a dislocation, a ripple, or an alloy or antiferromagnetic order within a layer, any of which could lie lower. The clean face is unreconstructed too, which favours wetting where the real one reconstructs.", "definitions": "A layer's energy is the best stack's with it less the best without it, for each atom, over the unstrained bulk metal. If the first is negative, a whole layer is lower than large islands on this bare surface, so the metal wets it in equilibrium. If it's positive, this pseudomorphic layer alone doesn't wet.", "known_errors": "This method missed our own mark against measurements. In r²SCAN+rVV10 the first layer's sign gave the observed growth in 29 of 35 pairs, and wrongly said 'wets' in 1 and 'does not wet' in 5, while guessing that metals alone are wetted gets 29. Most of the latter misses are cobalt's. Real growth needn't be in equilibrium, and no nitride or carbide was among those pairs. On twelve of their own faces, metals' layers, which should be zero, were within 0.04 eV of it (about 1% of their cohesive energies). The smallest cell can hold a layer that isn't stable. ", "doubts": ["Bulk Pd is magnetic in r²SCAN+rVV10 and RPBE, which the real metal isn't.", "Some of these results are doubtful; see the notes after them."], "layers'_energies_over_the_bulk_metal_eV": {"layer 1": {"r²SCAN+rVV10": -0.29, "PBEsol": -0.3, "rev-vdW-DF2": -0.28, "RPBE": -0.27}, "layer 2": {"r²SCAN+rVV10": 0.0, "PBEsol": 0.03, "rev-vdW-DF2": 0.01, "RPBE": 0.01}, "layer 3": {"r²SCAN+rVV10": 0.02, "PBEsol": 0.03, "rev-vdW-DF2": 0.03, "RPBE": 0.03}}, "agreement_on_the_sign": {"layer 1": "all 4 methods agree", "layer 2": "too close to tell, as a value is within 0.04 eV of zero", "layer 3": "too close to tell, as a value is within 0.04 eV of zero"}, "first_layer's_change_of_the_surface_energy_J_per_m2": {"r²SCAN+rVV10": -0.42, "PBEsol": -0.44, "rev-vdW-DF2": -0.41, "RPBE": -0.39}, "first_layer's_binding_against_free_atoms_eV": {"r²SCAN+rVV10": 4.73, "PBEsol": 4.74, "rev-vdW-DF2": 4.3, "RPBE": 3.37}, "first_layer_buried_under_the_substrate's_top_layer_over_lying_on_it_eV": {"r²SCAN+rVV10": 0.25, "PBEsol": 0.27, "rev-vdW-DF2": 0.24, "RPBE": 0.24}, "free_atom's_unpaired_electrons": {"r²SCAN+rVV10": 0.0, "PBEsol": 0.0, "rev-vdW-DF2": 0.0, "RPBE": 0.0}, "bulk_metal_cohesive_energy_eV": {"r²SCAN+rVV10": 4.44, "PBEsol": 4.44, "rev-vdW-DF2": 4.02, "RPBE": 3.09}, "in_r²SCAN+rVV10": {"surface_cell_ang": [[2.776, 0.0], [0.0, 3.926]], "bulk_metal": "fcc, with a = 3.890 Å", "principal_strains_of_the_layers_percent": {"against its own fcc (110)": [0.9, 0.9]}, "clean_slab": {"work_function_eV": 5.38}, "with 1 layer": {"neighbours_beneath_from_the_first_layer_up": ["1 Pt at 2.69 Å and 4 Pt at 2.71 Å, and straight above Pt at a depth of 2.69 Å"], "bader_charges_from_the_first_layer_up_e": [0.08], "Hirshfeld_moments_from_the_first_layer_up_muB": [0.11], "top_layer's_d_band_centre_within_-10_to_8_eV_of_the_Fermi_level_eV": -1.91, "work_function_eV": 4.87, "atoms_ang": ["Pt 0.000 0.000 2.000", "Pt 1.388 1.963 3.388", "Pt 0.000 0.000 4.776", "Pt 1.389 1.963 6.175", "Pt 0.002 0.000 7.550", "Pt 1.390 1.963 8.950", "Pt 0.003 0.000 10.316", "Pt 1.392 1.963 11.717", "Pt 0.005 0.001 13.098", "Pt 1.393 1.963 14.480", "Pt 0.005 0.000 15.920", "Pd 1.394 1.963 17.169"]}, "with 2 layers": {"neighbours_beneath_from_the_first_layer_up": ["5 Pt at 2.79 Å, and straight above Pt at a depth of 2.79 Å", "1 Pt at 2.66 Å and 4 Pd at 2.71 Å, and straight above Pt at a depth of 2.66 Å"], "bader_charges_from_the_first_layer_up_e": [0.07, -0.01], "Hirshfeld_moments_from_the_first_layer_up_muB": [0.31, 0.35], "top_layer's_d_band_centre_within_-10_to_8_eV_of_the_Fermi_level_eV": -1.82, "work_function_eV": 4.7, "atoms_ang": ["Pt 0.000 0.000 2.000", "Pt 1.388 1.963 3.388", "Pt 0.000 0.000 4.776", "Pt 1.389 1.963 6.180", "Pt 0.002 0.000 7.551", "Pt 1.391 1.962 8.952", "Pt 0.004 0.000 10.332", "Pt 1.393 1.962 11.715", "Pt 0.006 -0.001 13.118", "Pt 1.394 1.962 14.494", "Pt 0.007 -0.001 15.879", "Pd 1.395 1.962 17.286", "Pd 2.784 3.925 18.540"]}, "with 3 layers": {"neighbours_beneath_from_the_first_layer_up": ["1 Pt at 2.75 Å and 4 Pt at 2.77 Å, and straight above Pt at a depth of 2.75 Å", "1 Pt at 2.78 Å and 4 Pd at 2.79 Å, and straight above Pt at a depth of 2.78 Å", "1 Pd at 2.66 Å and 4 Pd at 2.71 Å, and straight above Pd at a depth of 2.66 Å"], "bader_charges_from_the_first_layer_up_e": [0.1, 0.01, -0.02], "Hirshfeld_moments_from_the_first_layer_up_muB": [0.36, 0.37, 0.41], "top_layer's_d_band_centre_within_-10_to_8_eV_of_the_Fermi_level_eV": -1.78, "work_function_eV": 4.81, "atoms_ang": ["Pt 0.000 0.000 2.000", "Pt 1.388 1.963 3.388", "Pt 0.000 0.000 4.776", "Pt 1.389 1.963 6.179", "Pt 0.002 0.000 7.556", "Pt 1.391 1.963 8.951", "Pt 0.004 0.000 10.335", "Pt 1.393 1.963 11.723", "Pt 0.006 0.000 13.114", "Pt 1.394 1.963 14.510", "Pt 0.006 0.000 15.885", "Pd 1.395 1.963 17.256", "Pd 2.783 3.926 18.669", "Pd 4.171 5.889 19.914"]}, "with the buried layer": {"top_atoms_ang": ["Pt 0.000 0.000 13.104", "Pt 1.388 1.963 14.471", "Pd 0.001 0.000 15.936", "Pt 1.389 1.963 17.116"]}}, "notes_on_the_results": {"doubts": ["The program questioned the state or energy of the stack of 2 in r²SCAN+rVV10 (unconfirmed_state) and the buried layer in r²SCAN+rVV10 (unconfirmed_state).", "The clean slab is magnetic in r²SCAN+rVV10, which may be an artefact, and the energies there include whatever of that magnetism the metal quenches."]}, "run_times": ["r²SCAN+rVV10 relaxation of a bulk metal in the DFT code, 2 runs (1 atoms): 10 to 12 s each on 8 vCPUs (AMD EPYC).", "r²SCAN+rVV10 relaxation of a clean slab (11 atoms): 303 s on 16 vCPUs (AMD EPYC).", "r²SCAN+rVV10 relaxation of whole layers, with the search for lower states, in the DFT code, 12 runs (12 to 14 atoms): 862 to 6,443 s each on 8 vCPUs (AMD EPYC, Intel Xeon).", "r²SCAN+rVV10 relaxation of whole layers from a shifted start, with no symmetry, in the DFT code, 4 runs (12 to 14 atoms): 389 to 633 s each on 8 vCPUs (AMD EPYC).", "PBEsol relaxation of a bulk metal in the DFT code, 2 runs (1 atoms): 7 s each on 8 vCPUs (AMD EPYC).", "PBEsol relaxation of a clean slab (11 atoms): 15 s on 16 vCPUs (AMD EPYC).", "PBEsol relaxation of whole layers, with the search for lower states, in the DFT code, 4 runs (12 to 14 atoms): 212 to 305 s each on 8 vCPUs (AMD EPYC).", "PBEsol relaxation of whole layers from a shifted start, with no symmetry, in the DFT code, 4 runs (12 to 14 atoms): 84 to 148 s each on 8 vCPUs (AMD EPYC, Intel Xeon).", "rev-vdW-DF2 relaxation of a bulk metal in the DFT code, 2 runs (1 atoms): 9 s each on 8 vCPUs (AMD EPYC).", "rev-vdW-DF2 relaxation of a clean slab (11 atoms): 21 s on 16 vCPUs (AMD EPYC).", "rev-vdW-DF2 relaxation of whole layers, with the search for lower states, in the DFT code, 4 runs (12 to 14 atoms): 207 to 352 s each on 8 vCPUs (AMD EPYC).", "rev-vdW-DF2 relaxation of whole layers from a shifted start, with no symmetry, in the DFT code, 4 runs (12 to 14 atoms): 112 to 178 s each on 8 vCPUs (AMD EPYC).", "RPBE relaxation of a bulk metal in the DFT code, 2 runs (1 atoms): 8 to 12 s each on 8 vCPUs (AMD EPYC).", "RPBE relaxation of a clean slab (11 atoms): 15 s on 16 vCPUs (AMD EPYC).", "RPBE relaxation of whole layers, with the search for lower states, in the DFT code, 4 runs (12 to 14 atoms): 218 to 527 s each on 8 vCPUs (AMD EPYC).", "RPBE relaxation of whole layers from a shifted start, with no symmetry, in the DFT code, 4 runs (12 to 14 atoms): 83 to 145 s each on 8 vCPUs (AMD EPYC).", "relaxation of a stack of layers in the DFT code, with no result as it ran out of memory, 4 runs: 3,865 to 5,866 s each on 8 vCPUs (AMD EPYC, Intel Xeon).", "r²SCAN+rVV10 relaxation of whole layers, with the search for lower states, in the DFT code, 4 runs (14 atoms): 1,796 to 3,566 s each on 16 vCPUs (AMD EPYC, AMD EPYC 9755, Intel Xeon).", "r²SCAN+rVV10 single point of a clean slab, with the search for lower states, in the DFT code (11 atoms): 325 s on 16 vCPUs (AMD EPYC).", "r²SCAN+rVV10 states of a free atom in the DFT code (1 atoms): 141 s on 8 vCPUs (AMD EPYC).", "PBEsol single point of a clean slab, with the search for lower states, in the DFT code (11 atoms): 51 s on 16 vCPUs (AMD EPYC).", "PBEsol states of a free atom in the DFT code (1 atoms): 14 s on 8 vCPUs (AMD EPYC).", "rev-vdW-DF2 single point of a clean slab, with the search for lower states, in the DFT code (11 atoms): 60 s on 16 vCPUs (AMD EPYC).", "rev-vdW-DF2 states of a free atom in the DFT code (1 atoms): 28 s on 8 vCPUs (AMD EPYC).", "RPBE single point of a clean slab, with the search for lower states, in the DFT code (11 atoms): 60 s on 16 vCPUs (AMD EPYC).", "RPBE states of a free atom in the DFT code (1 atoms): 18 s on 8 vCPUs (AMD EPYC)."]}